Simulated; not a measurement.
{"formula": "LaIn7", "space_group": "Fm-3m", "property": "relaxed structure and formation energy", "method": {"name": "r²SCAN", "program": "dft", "known_error": "On alloys and other crystals with few anions or none in our tests, it missed measured formation enthalpies by 0.05 eV per atom and volumes by 1.5% on average. Its competing phases and elements may have used any of our builds. Put on one zero, their energies agreed within 0.13 meV per atom in nine of ten, but about one magnetic run in fifty ended in another state."}, "notes": ["A learned potential took the relaxation's first steps, and DFT finished it. No distortion of lower symmetry was looked for, except any that an order of spins or orbitals brings, so the crystal may be unstable against one.", "The hull is built from a list of measured and predicted phases of these elements, in the same method. Most of those were relaxed by a learned potential and then loosely by DFT, which in a few left the potential's cell as it was.", "The states at the Fermi level are averaged over about 0.1 eV.", "A label such as In1 counts that element's sites, in the structure's order.", "The formation energy is relative to double hcp La and tetragonal In.", "Our list of phases has no other structure of this formula, so none was compared."], "structure": {"cell": {"a": 9.539}, "sites": [["La", "4a", 0, 0, 0], ["In", "4b", 0.5, 0.5, 0.5], ["In", "24d", 0, 0.25, 0.25]], "relaxed_in": "r²SCAN", "before_relaxation": {"source": "a guess, made by putting other elements into a known structure and scaling its cell", "space_group": "Fm-3m", "cell": {"a": 9.546}, "sites": [["La", "4a", 0, 0, 0], ["In", "4b", 0.5, 0.5, 0.5], ["In", "24d", 0, 0.25, 0.25]]}}, "values": {"formation_energy_eV_per_atom": -0.248, "energy_above_hull_meV_per_atom": 61, "cohesive_energy_eV_per_atom": 2.84, "band_gap_eV": 0.0, "states_at_fermi_level_per_eV_per_atom": 0.52, "unenhanced_sommerfeld_coefficient_mJ_per_K2_per_mol_of_atoms": 1.22, "density_g_per_cm3": 7.21, "volume_Å3_per_atom": 27.12, "magnetic_order": "none", "dimensions_of_bonding": 3, "is_polar": false, "nearest_neighbours_Å": {"In–In": 3.37, "La–In": 3.37}, "neighbours": {"La": "12 In at 3.37 Å [cuboctahedron]", "In1": "12 In at 3.37 Å [cuboctahedron]", "In2": "2 La at 3.37 Å and 10 In at 3.37 Å [cuboctahedron]"}, "lowest_mixture_of_other_formulas": [{"formula": "LaIn6", "space_group": "P4/nbm", "share_of_atoms": 0.875, "formation_energy_eV_per_atom": -0.353, "structure_is_by_analogy": true}, {"formula": "In", "share_of_atoms": 0.125}], "energy_above_that_mixture_meV_per_atom": 61}, "notes_on_the_results": {"notes": ["No moments survive from a start with parallel spins."]}, "run_times": {"relaxation_and_ground_state": ["The learned potential PET-MAD, first guess at the structure, which DFT may not use (8 atoms): 14 s on 4 vCPUs (AMD EPYC).", "r²SCAN single point, 3 runs (8 atoms): from 7 s (6×6×6 k-mesh, light settings) to 12 s (6×6×6 k-mesh, spin-polarised, light settings) on 4 vCPUs (AMD EPYC), summing to 27 s.", "r²SCAN relaxation (8 atoms, 6×6×6 k-mesh, 5 steps): 14 s on 4 vCPUs (AMD EPYC).", "r²SCAN relaxation (8 atoms, 432 k-points, 4 steps): 6 s on 16 vCPUs (AMD EPYC).", "r²SCAN single point with band energies (8 atoms, 6×6×6 k-mesh, bands at 45 k-points): 8 s on 4 vCPUs (AMD EPYC).", "Together these used 5.8 vCPU-minutes."]}}